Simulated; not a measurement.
{"property": "ideal shear strength", "host": "Pt2Si", "host_structure": "ThH2-type", "load": "shear on (0 1 1) along [1 0 0]", "series": ["Ideal strengths of ThH2-type Pt2Si", "The ideal strength of ThH2-type crystals in shear on (0 1 1) along [1 0 0]"], "definition": "The crystal's (0 1 1) planes, whose normal is z, are sheared evenly towards [1 0 0], which is x, with its atoms and the other five stresses relaxed. The ideal strength is the first peak of the true stress against the engineering strain, along a path that keeps the cell's periodicity and the symmetry that the load leaves. It is an upper bound for a crystal with no defects, and real ones usually fail far below it.", "method": "r²SCAN, PBEsol and RPBE each relaxed the crystal and followed its own path, in VASP 6.6.1 (a patched build), in a cell of 3 atoms with 3,375 k-points and Methfessel–Paxton smearing of 0.2 eV. All values are from plane waves to 600 eV and the PAW datasets Pt_sv_GW and Si. Stresses were corrected for the basis's Pulay stress. An optimiser of ours relaxed whatever the load's symmetry leaves free, until what was left should change the stress by about 1% or 0.02 GPa, though a point, even the peak, can be some 6% high where the crystal is about to give way. The highest point was then nudged, within that symmetry, and relaxed again more tightly. A fall of under 2% or 0.12 GPa isn't counted as a peak. The peak is the highest calculated point, so its strain can be off by half a step, and its stress can be about 2% low. The runs had no spin, and at the highest stress a start from parallel moments found no lower state. r²SCAN's path was tested near its highest stress, and further back if it was unstable there. The test took the phonons by finite displacements (Phonopy), at the 8 wavevectors of a supercell of 24 atoms with 168 k-points, and long waves in every direction from the elastic constants under that stress. It misses instabilities at other wavevectors, and any that has healed by that strain. Wavevectors are in the conventional cell's reciprocal vectors. There is no spin–orbit coupling, zero-point motion or temperature.", "known_errors": "On the cases calculated so far, the main method missed its check against published measurements, most of them taken from abstracts or at second hand: a crystal's lowest limit in shear differed from the stress at an indenter's first pop-in by 38% (1.9 GPa) at the median of 22 crystals, and was the higher in 12, and the order was right in 83% of the pairs whose measurements differ by over 30%. In a sample of cases, a finer k-mesh with less smearing moved most peaks by under 1%, but several metals' by up to 7%. Where a curve pauses, the mesh can also decide whether that pause counts as the first peak, and so change the value severalfold. Single points in a second code, our DFT code, on the same structures gave most peak stresses within 2%, and all over 1 GPa within 6%. A metal's first slope is less certain than its peak. ", "peak_stress_GPa": {"r2SCAN": 8.91, "PBEsol": 8.53, "RPBE": 7.28}, "agreement": "The methods span 1.63 GPa, or 20% of their mean size.", "strain_at_the_peak_percent": {"r2SCAN": 8.3, "PBEsol": 7.9, "RPBE": 7.9}, "how_the_path_ends": {"r2SCAN": "The stress falls steeply or the crystal gives way between the peak and a strain of 8.8%.", "PBEsol and RPBE": "The stress falls steeply or the crystal gives way between the peak and a strain of 8.3%."}, "earlier_instability": "In r²SCAN no tested phonon or long wave is clearly unstable at a strain of 8.3%, where the stress is 100% of its highest.", "peak_stress_over_modulus_under_this_load_r2SCAN": 0.081, "unstrained_crystal": {"space_group": "I4/mmm (139)", "conventional_cell_to_which_the_indices_refer": {"r2SCAN": {"a_ang": 3.943, "c_ang": 5.959}, "PBEsol": {"a_ang": 3.93, "c_ang": 5.944}, "RPBE": {"a_ang": 3.989, "c_ang": 6.048}}, "modulus_under_this_load_from_the_elastic_constants_r2SCAN_GPa": 110, "the_same_from_a_parabola_through_the_path's_first_three_points_r2SCAN_GPa": 110, "structure_r2SCAN": {"cell_ang": [[-1.972, -1.397, 3.288], [1.972, -3.573, 0.0], [1.972, 3.573, 0.0]], "atoms_ang": ["Pt 0.000 -0.154 2.466", "Pt 1.972 -1.242 0.822", "Si 0.000 0.000 0.000"]}}, "path_r2SCAN": {"columns": ["strain_percent", "stress_GPa", "energy_meV_per_atom", "volume_change_percent", "strain_along_z_percent", "the_Pt–Si_bond_that_stretches_most_ang"], "rows": ["0.0 | 0.0 | 0.0 | 0.0 | 0.0 | 2.471", "1.4 | 1.53 | 1.0 | 0.0 | 0.0 | 2.485", "3.5 | 3.82 | 6.5 | 0.1 | 0.0 | 2.508", "5.2 | 5.74 | 14.5 | 0.2 | 0.1 | 2.528", "6.1 | 6.7 | 19.7 | 0.3 | 0.1 | 2.538", "7.0 | 7.66 | 25.8 | 0.3 | 0.1 | 2.548", "7.9 | 8.53 | 32.7 | 0.4 | 0.1 | 2.558", "8.3 | 8.91 | 36.3 | 0.5 | 0.1 | 2.562"]}, "tests_of_stability_r2SCAN": {"columns": ["strain_percent", "lowest_phonon", "stiffness_of_the_softest_long_wave_GPa"], "rows": ["8.3 | 1.82 THz at q = (0.5, 0, -0.5) | 17.7"]}, "path_PBEsol_strain_percent_and_stress_GPa": "0.0 0.0; 1.4 1.56; 3.5 3.87; 5.2 5.81; 6.1 6.76; 7.0 7.71; 7.9 8.53", "path_RPBE_strain_percent_and_stress_GPa": "0.0 0.0; 1.4 1.32; 3.5 3.31; 5.2 4.99; 6.1 5.81; 7.0 6.6; 7.9 7.28", "at_the_highest_stress_r2SCAN": {"space_group": "P-1 (2)", "stresses_xx_yy_zz_yz_xz_xy_GPa_tension_positive": [-0.01, -0.01, 0.0, 0.0, 8.91, 0.0], "bonds_in_the_cell_with_their_lengths_unstrained_and_here_ang": ["2 Pt–Si: 2.47 to 2.56", "1 Pt–Pt: 2.79 to 2.89", "1 Pt–Pt: 2.79 to 2.83", "1 Pt–Pt: 2.98 to 3.00", "2 Pt–Si: 2.47 to 2.48", "1 Pt–Pt: 2.98 to 2.98", "2 Pt–Si: 2.47 to 2.47", "1 Pt–Pt: 2.79 to 2.76", "2 Pt–Si: 2.47 to 2.40", "1 Pt–Pt: 2.79 to 2.71"], "structure": {"cell_ang": [[-1.64, -1.387, 3.292], [2.137, -3.576, 0.0], [1.816, 3.576, 0.0]], "atoms_ang": ["Pt 0.232 -0.139 2.467", "Pt 2.081 -1.247 0.825", "Si 0.000 0.000 0.000"]}}, "run_times": ["r²SCAN relaxation of the crystal, in VASP (3 atoms): 499 s on 16 vCPUs (Intel Xeon).", "r²SCAN relaxations along the path, in VASP, 5 runs (3 atoms): 1,535 to 2,672 s each on 16 vCPUs (AMD EPYC, Intel Xeon).", "r²SCAN single point at the peak, and a trial of moments, in VASP (3 atoms): 1,531 s on 16 vCPUs (Intel Xeon).", "r²SCAN phonons and stiffness of the unstrained crystal, in VASP (24 atoms): 3,265 s on 32 vCPUs (AMD EPYC).", "r²SCAN phonons and stiffness of the strained crystal, in VASP (24 atoms): 8,300 s on 32 vCPUs (AMD EPYC).", "PBEsol relaxation of the crystal, in VASP (3 atoms): 87 s on 16 vCPUs (AMD EPYC).", "PBEsol relaxations along the path, in VASP, 3 runs (3 atoms): 532 to 1,390 s each on 16 vCPUs (AMD EPYC, Intel Xeon).", "RPBE relaxation of the crystal, in VASP (3 atoms): 82 s on 16 vCPUs (AMD EPYC).", "RPBE relaxations along the path, in VASP, 3 runs (3 atoms): 510 to 1,696 s each on 16 vCPUs (AMD EPYC, Intel Xeon)."]}